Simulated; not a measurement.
{"material": "P6₃/mmc Sc₂O₂S(0001) on Imma Zn₂SnO₄(101) [spinel (111)]", "family": "junctions of semiconductors and insulators", "design": {"substrate": "Zn2SnO4", "film": "Sc2O2S", "fit": 1}, "method": "One abrupt interface between two stoichiometric slabs in vacuum, at 0 K, with the film strained to the substrate. Indices are on the axes of each space group's standard setting. Each crystal was relaxed beforehand in r²SCAN+rVV10 in VASP. The learned potential PET-MAD ranked its faces and endings, and with D3 chose the arrangement, and but for magnetic metals and some other magnets set the film's thinning and inner displacements and each slab's far face, which DFT holds as they are. r²SCAN+rVV10 in our DFT code (PAW, 480 eV, dipole correction) relaxed up to 6 Å on each side of the interface, and the same atoms of each slab alone, for up to three pairs of endings. The values are those of the pair with the highest work of separation less the cost of its two cuts, which is the potential's less what the bare slabs gain in DFT. Band edges are those of the unstrained bulk crystals in HSE06, plus any spin–orbit shift from r²SCAN in VASP, lined up by the atoms' potentials in each slab's middle, and followed to the interface along any field there.", "check_against_measurements": {"summary": "The valence offsets were compared with published measurements on 103 pairs, whatever face was measured, and the conduction offsets on 40, many of them derived from measured gaps. They were 0.91 and 0.93 eV off (root mean square). Half of the valence offsets were within 0.38 eV, but 19 missed by over 1 eV, and the worst by 3.9 eV. Sorted afterwards, those with a face that is said to be made neutral by a partly filled plane, or with a warning of a field, did no better than predicting no change, and those with a gap of over 6 eV were about 1.2 eV off. The work and the dipole are unchecked. About a fifth of the library was added after this comparison: most of its magnets, ordered alloys and semimetals, every crystal of over 24 atoms, and those with Pr, Nd or a noble gas.", "properties": {"valence offset": {"bar": "missed, with a mean error in a change of 0.92 eV, against a bar of 0.35 and 1.76 for predicting no change", "least_change_taken_as_resolved": "0.95 eV"}, "conduction offset": {"bar": "missed, with a mean error in a change of 0.70 eV, against a bar of 0.35 and 1.42 for predicting no change", "least_change_taken_as_resolved": "0.95 eV"}}}, "known_limit": "Our DFT code often warns that a k-mesh, which is shifted off Γ, lacks the crystal's symmetry. For 107 bulk crystals with that warning, the HSE06 gaps were within 0.1 eV of VASP's. Its effect on the slabs is untested.", "warnings": ["Zn₂SnO₄ is a small ordered cell, which stands for a crystal whose mixed atoms are usually disordered. Its gap and band edges may differ from a random one's by a few tenths of an eV.", "Nothing tests how far the two crystals would react in time, or whether this interface could be grown. Other faces, endings or oxygen contents can give very different values."], "caution": "Some of these results are doubtful; see the notes after them.", "substrate": {"formula": "Zn2SnO4", "space_group": "Imma", "lattice_lengths_A": [5.984, 6.236, 8.66], "face": "(101)", "cells_in_the_ending": 2, "outer_planes_before_relaxing": "Zn, Zn₂ at 0.7 Å, O₈ at 1.3 Å, Zn₂Sn₄ at 2.5 Å", "on_the_relaxed_bare_face": "each element's outermost atom lies at a depth of 0.0 Å for Zn, 0.9 Å for O and 2.1 Å for Sn", "hse06_gap_eV": 2.82, "r2scan_rvv10_gap_without_spin_orbit_coupling_eV": 1.53, "spin_orbit_coupling_included": true, "bare_ionisation_energy_eV": 6.17, "bare_electron_affinity_eV": 3.35}, "film": {"formula": "Sc2O2S", "space_group": "P6_3/mmc", "lattice_lengths_A": [3.527, 3.527, 12.538], "face": "(0001)", "cells_in_the_ending": 1, "outer_planes_before_relaxing": "O, Sc at 0.5 Å, S at 2.3 Å", "on_the_relaxed_bare_face": "each element's outermost atom lies at a depth of 0.0 Å for O, 0.6 Å for Sc and 2.3 Å for S", "note": "The lattice lengths are the unstrained crystal's, and the bare levels the strained film's.", "hse06_gap_eV": 3.24, "r2scan_rvv10_gap_without_spin_orbit_coupling_eV": 2.39, "spin_orbit_coupling_included": false, "bare_ionisation_energy_eV": 5.98, "bare_electron_affinity_eV": 2.73}, "fit": "6 cells of Sc₂O₂S(0001) on 2 of Zn₂SnO₄(101), with [1-100] along [1-1-1], in 65.6 Å² and 230 atoms; the film is strained by +2.1% and −0.5% in the plane and −0.4% along its normal", "values": {"valence_offset_eV": 1.39, "conduction_offset_eV": 1.82, "work_of_separation_J_per_m2": 1.29, "shortest_distance_across_A": 1.84, "interface_dipole_eV": 1.2, "alignment": "staggered (type II), with the lower conduction edge in Zn₂SnO₄ and the higher valence edge in Sc₂O₂S"}, "standard_errors": {}, "definitions": {"valence_offset_eV": "The film's valence edge less the substrate's.", "conduction_offset_eV": "The film's conduction edge less the substrate's.", "work_of_separation_J_per_m2": "The energy to part the interface into two relaxed slabs, with the film still strained.", "shortest_distance_across_A": "The shortest distance between an atom of the substrate and one of the film.", "interface_dipole_eV": "How far joining raises the film's levels against the substrate's, from where a common vacuum level puts them."}, "search": ["the learned potential PET-MAD, with D3's dispersion, relaxed 32 placings, and has a work of separation of 1.37 J/m² for this one", "Zn₂SnO₄(101) is made neutral by a partly filled outer plane, and ends, before relaxing and in 2 cells of its face, in Zn, Zn₂ at 0.7 Å, O₈ at 1.3 Å, Zn₂Sn₄ at 2.5 Å", "Sc₂O₂S ends, before relaxing and in one cell of its face, in O, Sc at 0.5 Å, S at 2.3 Å", "Zn₂SnO₄'s indices are on its ordered cell's axes, and its (101) is the (111) face of its parent spinel"], "other_endings": [], "bonding": "shortest distance across 1.84 Å (O–Zn, the film's atom first); contacts within 1.17 times their covalent radii and 0.7 Å of both atoms' shortest: O–Zn 4.6 per nm² at 1.84–2.00 Å, Sc–O 4.6 per nm² at 2.05–2.59 Å", "structure": {"cell_A": [[-2.939, 5.365, 0.0], [-9.296, -5.365, 0.0], [0.0, 0.0, 56.0]], "symbols": "Zn Zn Zn O O O O O O O O Zn Sn Sn Zn Sn Sn O O O O O O O O Zn Zn Zn Zn Zn Zn O O O O O O O O Zn Sn Sn Zn Sn Sn O O O O O O O O Zn Zn Zn Zn Zn Zn O O O O O O O O Zn Sn Sn Zn Sn Sn O O O O O O O O Zn Zn Zn Zn Zn Zn O O O O O O O O Zn Sn Sn Zn Sn Sn O O O O O O O O Zn Zn Zn Zn Zn Zn O O O O O O O O Zn Sn Sn Zn Sn Sn O O O O O O O O Zn Zn Zn O Sc S Sc O O Sc S Sc O O Sc S Sc O O Sc S Sc O O Sc S Sc O O Sc S Sc O O Sc S Sc O O Sc S Sc O O Sc S Sc O O Sc S Sc O O Sc S Sc O O Sc S Sc O O Sc S Sc O O Sc S Sc O O Sc S Sc O O Sc S Sc O O Sc S Sc O O Sc S Sc O", "substrate_atoms": 140, "positions_from_the_learned_potential_A": [[-8.64, -0.34, 6.52], [-8.95, -3.84, 7.36], [-5.72, 1.66, 7.33], [-1.22, 0.62, 7.58], [-8.89, -1.94, 7.44], [-7.39, 0.72, 7.4], [-5.74, 3.48, 7.52], [-10.18, 0.59, 7.41], [-4.17, 0.65, 7.54], [-2.55, 3.33, 7.61], [-5.85, -1.99, 7.67], [-7.27, -1.12, 8.86], [-8.78, 1.63, 8.69], [-10.42, -1.15, 8.71], [-4.16, 4.21, 8.5], [-2.67, 1.54, 8.62], [-4.25, -1.08, 8.61], [-8.86, -0.19, 9.75], [-2.79, -0.18, 9.82], [-10.46, -2.86, 9.86], [-7.3, 2.49, 9.85], [-7.28, -2.9, 9.88], [-11.84, -0.32, 9.87], [-4.04, 2.52, 9.83], [-5.73, -0.32, 9.89], [-8.88, -3.86, 10.5], [-5.61, 1.56, 10.47], [-5.78, -1.98, 11.15], [-2.7, 3.38, 11.11], [-8.97, -0.12, 11.84], [-2.85, -0.12, 11.84], [-10.57, -1.11, 12.45], [-8.87, 1.76, 12.45], [-4.45, -1.11, 12.45], [-2.76, 1.76, 12.45], [-7.32, -1.1, 12.45], [-4.14, 4.26, 12.45], [-8.91, -3.78, 12.46], [-5.74, 1.59, 12.46], [-7.31, 2.52, 13.61], [-5.84, -0.16, 13.61], [-7.43, -2.85, 13.61], [-10.49, -2.85, 13.61], [-11.96, -0.16, 13.61], [-4.25, 2.52, 13.61], [-5.95, -1.91, 14.75], [-2.77, 3.45, 14.75], [-10.48, 0.78, 14.76], [-4.37, 0.78, 14.76], [-7.23, 0.78, 14.76], [-8.93, -2.08, 14.76], [-1.11, 0.78, 14.76], [-5.75, 3.28, 14.76], [-8.84, -0.2, 15.37], [-2.72, -0.2, 15.37], [-5.85, 1.65, 16.07], [-9.03, -3.71, 16.07], [-6.04, -1.86, 16.76], [-2.86, 3.51, 16.76], [-7.64, -2.84, 17.37], [-5.95, 0.02, 17.37], [-4.47, 2.52, 17.37], [-12.06, 0.02, 17.37], [-7.33, 2.53, 17.37], [-10.51, -2.84, 17.37], [-8.93, -0.15, 17.38], [-2.81, -0.15, 17.38], [-4.38, 0.79, 18.53], [-5.85, 3.47, 18.53], [-7.44, 0.79, 18.53], [-10.5, 0.79, 18.53], [-9.03, -1.9, 18.53], [-1.33, 0.79, 18.53], [-5.96, 1.72, 19.68], [-9.14, -3.65, 19.68], [-7.56, -0.96, 19.68], [-4.38, 4.41, 19.68], [-4.3, -0.95, 19.69], [-8.94, 1.55, 19.69], [-10.42, -0.95, 19.69], [-2.82, 1.55, 19.69], [-5.91, -1.94, 20.3], [-2.73, 3.43, 20.3], [-2.92, -0.08, 20.99], [-9.04, -0.08, 20.99], [-6.05, 1.77, 21.69], [-9.23, -3.59, 21.69], [-7.66, 0.79, 22.29], [-3.02, -1.71, 22.29], [-1.54, 0.79, 22.29], [-9.14, -1.71, 22.29], [-4.4, 0.8, 22.3], [-10.52, 0.8, 22.3], [-6.0, -1.88, 22.3], [-2.82, 3.48, 22.3], [-4.4, 4.42, 23.45], [-2.93, 1.73, 23.45], [-4.52, -0.95, 23.45], [-7.58, -0.95, 23.45], [-9.04, 1.73, 23.45], [-10.63, -0.95, 23.45], [-3.03, -0.02, 24.6], [-9.15, -0.02, 24.6], [-7.57, 2.67, 24.61], [-10.75, -2.69, 24.61], [-4.32, 2.68, 24.61], [-6.01, -0.18, 24.61], [-7.49, -2.69, 24.61], [-12.13, -0.18, 24.61], [-5.91, 1.69, 25.19], [-9.09, -3.67, 25.23], [-2.96, 3.6, 25.9], [-6.15, -1.85, 25.9], [-3.07, -0.0, 26.58], [-9.22, 0.05, 26.6], [-4.66, -0.98, 27.14], [-3.0, 1.88, 27.14], [-10.85, -0.89, 27.18], [-6.22, -3.46, 27.19], [-4.37, 4.44, 27.31], [-7.63, -0.99, 27.25], [-5.94, 1.73, 27.23], [-9.17, -3.63, 27.32], [-10.71, -2.66, 28.1], [-12.17, -0.02, 28.52], [-4.42, 2.64, 28.37], [-7.57, 2.65, 28.26], [-6.07, -0.07, 28.3], [-7.65, -2.72, 28.5], [-2.85, 3.5, 29.43], [-6.12, -1.77, 29.41], [-4.6, 0.89, 29.54], [-10.65, 0.88, 29.53], [-1.44, 0.9, 29.69], [-5.95, 3.37, 29.55], [-7.45, 0.9, 29.45], [-9.23, -1.97, 29.72], [-3.04, -0.17, 30.18], [-9.03, -0.04, 30.14], [-6.16, 1.75, 30.62], [-6.07, -2.08, 49.48], [-7.13, -3.86, 48.91], [-8.03, 1.49, 47.14], [-7.13, -3.87, 45.35], [-6.08, -2.09, 44.84], [-7.12, -3.85, 43.22], [-6.06, -2.07, 42.71], [-8.02, 1.51, 40.92], [-6.06, -2.07, 39.13], [-7.12, -3.85, 38.61], [-6.07, -2.08, 37.01], [-7.15, -3.85, 36.47], [-8.04, 1.51, 34.73], [-7.2, -3.8, 32.88], [-6.09, -2.01, 32.42], [-9.17, -3.87, 49.48], [-0.93, -0.29, 48.91], [-11.13, -0.3, 47.14], [-0.93, -0.29, 45.35], [-9.18, -3.88, 44.84], [-0.92, -0.27, 43.22], [-9.16, -3.86, 42.71], [-11.12, -0.28, 40.92], [-9.16, -3.86, 39.13], [-0.92, -0.27, 38.61], [-9.18, -3.86, 36.99], [-0.92, -0.27, 36.47], [-11.11, -0.28, 34.65], [-3.68, 4.9, 32.91], [-9.21, -4.12, 32.15], [-9.09, -0.29, 49.48], [-10.15, -2.08, 48.91], [-8.11, -2.08, 47.14], [-10.15, -2.08, 45.35], [-9.1, -0.3, 44.84], [-10.14, -2.06, 43.22], [-9.08, -0.28, 42.71], [-8.1, -2.07, 40.92], [-9.08, -0.28, 39.13], [-10.14, -2.06, 38.61], [-9.1, -0.29, 36.98], [-10.15, -2.07, 36.41], [-8.13, -2.05, 34.68], [-10.47, -2.96, 31.03], [-8.84, 0.21, 32.07], [-2.97, -0.29, 49.48], [-4.03, -2.08, 48.91], [-4.93, 3.28, 47.14], [-4.03, -2.08, 45.35], [-2.98, -0.3, 44.84], [-4.02, -2.06, 43.22], [-2.96, -0.28, 42.71], [-4.92, 3.3, 40.92], [-2.96, -0.28, 39.13], [-4.02, -2.06, 38.61], [-2.98, -0.32, 37.01], [-4.02, -2.09, 36.52], [-4.92, 3.29, 34.68], [-4.15, -2.03, 33.06], [-3.01, -0.3, 32.19], [-2.89, 3.29, 49.48], [-3.95, 1.5, 48.91], [-1.92, 1.49, 47.14], [-3.95, 1.5, 45.35], [-2.9, 3.28, 44.84], [-3.94, 1.52, 43.22], [-2.89, 3.3, 42.71], [-1.9, 1.51, 40.92], [-2.88, 3.3, 39.13], [-3.94, 1.52, 38.61], [-2.89, 3.28, 36.98], [-3.91, 1.49, 36.5], [-1.92, 1.42, 34.72], [-3.85, 1.48, 33.06], [-2.93, 3.03, 32.16], [-5.99, 1.5, 49.48], [-7.05, -0.29, 48.91], [-5.01, -0.3, 47.14], [-7.05, -0.29, 45.35], [-6.0, 1.49, 44.84], [-7.04, -0.27, 43.22], [-5.98, 1.51, 42.71], [-5.0, -0.28, 40.92], [-5.98, 1.51, 39.13], [-7.04, -0.27, 38.61], [-5.99, 1.49, 36.99], [-7.07, -0.3, 36.5], [-5.01, -0.29, 34.73], [-7.13, -0.3, 33.02], [-6.0, 1.54, 32.44]], "relaxed_positions_A": [[-8.64, -0.34, 6.52], [-8.95, -3.84, 7.36], [-5.72, 1.66, 7.33], [-1.22, 0.62, 7.58], [-8.89, -1.94, 7.44], [-7.39, 0.72, 7.4], [-5.74, 3.48, 7.52], [-10.18, 0.59, 7.41], [-4.17, 0.65, 7.54], [-2.55, 3.33, 7.61], [-5.85, -1.99, 7.67], [-7.27, -1.12, 8.86], [-8.78, 1.63, 8.69], [-10.42, -1.15, 8.71], [-4.16, 4.21, 8.5], [-2.67, 1.54, 8.62], [-4.25, -1.08, 8.61], [-8.86, -0.19, 9.75], [-2.79, -0.18, 9.82], [-10.46, -2.86, 9.86], [-7.3, 2.49, 9.85], [-7.28, -2.9, 9.88], [-11.84, -0.32, 9.87], [-4.04, 2.52, 9.83], [-5.73, -0.32, 9.89], [-8.88, -3.86, 10.5], [-5.61, 1.56, 10.47], [-5.78, -1.98, 11.15], [-2.7, 3.38, 11.11], [-8.97, -0.12, 11.84], [-2.85, -0.12, 11.84], [-10.57, -1.11, 12.45], [-8.87, 1.76, 12.45], [-4.45, -1.11, 12.45], [-2.76, 1.76, 12.45], [-7.32, -1.1, 12.45], [-4.14, 4.26, 12.45], [-8.91, -3.78, 12.46], [-5.74, 1.59, 12.46], [-7.31, 2.52, 13.61], [-5.84, -0.16, 13.61], [-7.43, -2.85, 13.61], [-10.49, -2.85, 13.61], [-11.96, -0.16, 13.61], [-4.25, 2.52, 13.61], [-5.95, -1.91, 14.75], [-2.77, 3.45, 14.75], [-10.48, 0.78, 14.76], [-4.37, 0.78, 14.76], [-7.23, 0.78, 14.76], [-8.93, -2.08, 14.76], [-1.11, 0.78, 14.76], [-5.75, 3.28, 14.76], [-8.84, -0.2, 15.37], [-2.72, -0.2, 15.37], [-5.85, 1.65, 16.07], [-9.03, -3.71, 16.07], [-6.04, -1.86, 16.76], [-2.86, 3.51, 16.76], [-7.64, -2.84, 17.37], [-5.95, 0.02, 17.37], [-4.47, 2.52, 17.37], [-12.06, 0.02, 17.37], [-7.33, 2.53, 17.37], [-10.51, -2.84, 17.37], [-8.93, -0.15, 17.38], [-2.81, -0.15, 17.38], [-4.38, 0.79, 18.53], [-5.85, 3.47, 18.53], [-7.44, 0.79, 18.53], [-10.5, 0.79, 18.53], [-9.03, -1.9, 18.53], [-1.33, 0.79, 18.53], [-5.96, 1.72, 19.68], [-9.14, -3.65, 19.68], [-7.56, -0.96, 19.68], [-4.38, 4.41, 19.68], [-4.3, -0.95, 19.69], [-8.94, 1.55, 19.69], [-10.42, -0.95, 19.69], [-2.82, 1.55, 19.69], [-5.91, -1.94, 20.3], [-2.73, 3.43, 20.3], [-2.92, -0.08, 20.99], [-9.04, -0.08, 20.99], [-6.05, 1.77, 21.69], [-9.23, -3.59, 21.69], [-7.66, 0.79, 22.29], [-3.02, -1.71, 22.29], [-1.54, 0.79, 22.29], [-9.14, -1.71, 22.29], [-4.4, 0.8, 22.3], [-10.52, 0.8, 22.3], [-6.0, -1.88, 22.3], [-2.82, 3.48, 22.3], [-4.4, 4.42, 23.45], [-2.93, 1.73, 23.45], [-4.52, -0.95, 23.45], [-7.58, -0.95, 23.45], [-9.04, 1.73, 23.45], [-10.63, -0.95, 23.45], [-3.03, -0.02, 24.6], [-9.15, -0.02, 24.6], [-7.57, 2.67, 24.61], [-10.75, -2.69, 24.61], [-4.32, 2.68, 24.61], [-6.01, -0.18, 24.61], [-7.49, -2.69, 24.61], [-12.13, -0.18, 24.61], [-5.92, 1.69, 25.21], [-9.09, -3.67, 25.25], [-2.96, 3.6, 25.91], [-6.15, -1.85, 25.91], [-3.06, -0.0, 26.59], [-9.22, 0.04, 26.61], [-4.67, -0.98, 27.14], [-3.0, 1.88, 27.14], [-10.85, -0.9, 27.18], [-6.23, -3.46, 27.19], [-4.37, 4.44, 27.31], [-7.63, -0.99, 27.24], [-5.94, 1.73, 27.23], [-9.17, -3.63, 27.32], [-10.71, -2.66, 28.12], [-12.18, -0.02, 28.52], [-4.42, 2.64, 28.37], [-7.57, 2.64, 28.27], [-6.07, -0.07, 28.3], [-7.66, -2.72, 28.5], [-2.86, 3.5, 29.42], [-6.12, -1.77, 29.4], [-4.6, 0.88, 29.53], [-10.65, 0.88, 29.52], [-1.44, 0.91, 29.67], [-5.95, 3.36, 29.54], [-7.45, 0.9, 29.45], [-9.23, -1.97, 29.72], [-3.03, -0.17, 30.19], [-9.03, -0.03, 30.14], [-6.16, 1.74, 30.63], [-6.07, -2.08, 49.49], [-7.12, -3.86, 48.92], [-8.03, 1.49, 47.14], [-7.12, -3.87, 45.36], [-6.07, -2.09, 44.85], [-7.11, -3.85, 43.23], [-6.06, -2.07, 42.71], [-8.02, 1.51, 40.92], [-6.06, -2.07, 39.13], [-7.11, -3.85, 38.61], [-6.06, -2.08, 37.01], [-7.14, -3.85, 36.48], [-8.04, 1.51, 34.73], [-7.18, -3.8, 32.91], [-6.08, -2.01, 32.42], [-9.16, -3.86, 49.49], [-0.93, -0.29, 48.92], [-11.13, -0.29, 47.14], [-0.93, -0.29, 45.36], [-9.17, -3.88, 44.85], [-0.91, -0.27, 43.23], [-9.16, -3.86, 42.71], [-11.11, -0.28, 40.92], [-9.16, -3.86, 39.13], [-0.91, -0.27, 38.61], [-9.17, -3.86, 36.99], [-0.92, -0.27, 36.48], [-11.1, -0.27, 34.64], [-3.67, 4.9, 32.93], [-9.2, -4.13, 32.14], [-9.08, -0.29, 49.49], [-10.14, -2.08, 48.92], [-8.11, -2.08, 47.14], [-10.14, -2.08, 45.36], [-9.09, -0.3, 44.85], [-10.13, -2.06, 43.23], [-9.08, -0.28, 42.71], [-8.09, -2.07, 40.92], [-9.08, -0.28, 39.13], [-10.13, -2.06, 38.61], [-9.1, -0.29, 36.99], [-10.15, -2.08, 36.42], [-8.12, -2.05, 34.69], [-10.47, -2.96, 31.05], [-8.83, 0.22, 32.06], [-2.97, -0.29, 49.49], [-4.03, -2.08, 48.92], [-4.93, 3.28, 47.14], [-4.03, -2.08, 45.36], [-2.97, -0.3, 44.85], [-4.01, -2.06, 43.23], [-2.96, -0.28, 42.71], [-4.92, 3.3, 40.92], [-2.96, -0.28, 39.13], [-4.01, -2.06, 38.61], [-2.97, -0.32, 37.02], [-4.02, -2.08, 36.53], [-4.91, 3.29, 34.67], [-4.15, -2.03, 33.06], [-3.01, -0.3, 32.18], [-2.89, 3.29, 49.49], [-3.95, 1.5, 48.92], [-1.91, 1.49, 47.14], [-3.95, 1.5, 45.36], [-2.89, 3.28, 44.85], [-3.93, 1.52, 43.23], [-2.88, 3.3, 42.71], [-1.9, 1.51, 40.92], [-2.88, 3.3, 39.13], [-3.93, 1.52, 38.61], [-2.89, 3.28, 36.98], [-3.91, 1.49, 36.5], [-1.91, 1.42, 34.71], [-3.85, 1.48, 33.06], [-2.93, 3.02, 32.15], [-5.99, 1.5, 49.49], [-7.04, -0.29, 48.92], [-5.01, -0.29, 47.14], [-7.04, -0.29, 45.36], [-5.99, 1.49, 44.85], [-7.03, -0.27, 43.23], [-5.98, 1.51, 42.71], [-5.0, -0.28, 40.92], [-5.98, 1.51, 39.13], [-7.03, -0.27, 38.61], [-5.98, 1.49, 36.99], [-7.06, -0.3, 36.51], [-5.0, -0.28, 34.73], [-7.12, -0.31, 33.03], [-6.0, 1.54, 32.44]], "largest_force_eV_per_A": 0.015}, "notes_on_the_results": {"warnings": ["Zn₂SnO₄'s bare levels, and so the dipole, are those of its partly filled plane, and may be far from a real surface's. So may the line-up, where the crystals hardly bond.", "The joined cell has rearranged, moving an atom of Sc in Sc₂O₂S by 2.1 Å, and another search could end elsewhere."]}, "run_times": ["structure search with the learned potential PET-MAD and D3 (230 atoms): 642 s on 16 vCPUs (AMD EPYC).", "r²SCAN+rVV10 potentials and edges of a bulk crystal in our DFT code, 2 runs (10 to 14 atoms): 7 to 10 s each on 16 vCPUs (AMD EPYC, Intel Xeon).", "HSE06 band edges of a bulk crystal in our DFT code, 2 runs (10 to 14 atoms): 10 to 15 s each on 16 vCPUs (AMD EPYC).", "r²SCAN+rVV10 relaxation of a slab in our DFT code, 3 runs (90 to 230 atoms): 49 to 2,331 s each on 16 vCPUs (Intel Xeon).", "r²SCAN+rVV10 single point of a slab in our DFT code, 3 runs (90 to 230 atoms): 41 to 280 s each on 16 vCPUs (Intel Xeon)."]}